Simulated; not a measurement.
{"material": "P6₃/mmc YCuO₂(10-10) on P-1 HfZrO₄(001) [baddeleyite (001)]", "family": "junctions of semiconductors and insulators", "design": {"substrate": "HfZrO4", "film": "YCuO2", "fit": 1}, "method": "One abrupt interface between two stoichiometric slabs in vacuum, at 0 K, with the film strained to the substrate. Indices are on the axes of each space group's standard setting. Each crystal was relaxed beforehand in r²SCAN+rVV10 in VASP. The learned potential PET-MAD ranked its faces and endings, and with D3 chose the arrangement, and but for magnetic metals and some other magnets set the film's thinning and inner displacements and each slab's far face, which DFT holds as they are. r²SCAN+rVV10 in our DFT code (PAW, 480 eV, dipole correction) relaxed up to 6 Å on each side of the interface, and the same atoms of each slab alone, for up to three pairs of endings. The values are those of the pair with the highest work of separation less the cost of its two cuts, which is the potential's less what the bare slabs gain in DFT. Band edges are those of the unstrained bulk crystals in HSE06, plus any spin–orbit shift from r²SCAN in VASP, lined up by the atoms' potentials in each slab's middle, and followed to the interface along any field there.", "check_against_measurements": {"summary": "The valence offsets were compared with published measurements on 103 pairs, whatever face was measured, and the conduction offsets on 40, many of them derived from measured gaps. They were 0.91 and 0.93 eV off (root mean square). Half of the valence offsets were within 0.38 eV, but 19 missed by over 1 eV, and the worst by 3.9 eV. Sorted afterwards, those with a face that is said to be made neutral by a partly filled plane, or with a warning of a field, did no better than predicting no change, and those with a gap of over 6 eV were about 1.2 eV off. The work and the dipole are unchecked. About a fifth of the library was added after this comparison: most of its magnets, ordered alloys and semimetals, every crystal of over 24 atoms, and those with Pr, Nd or a noble gas.", "properties": {"valence offset": {"bar": "missed, with a mean error in a change of 0.92 eV, against a bar of 0.35 and 1.76 for predicting no change", "least_change_taken_as_resolved": "0.95 eV"}, "conduction offset": {"bar": "missed, with a mean error in a change of 0.70 eV, against a bar of 0.35 and 1.42 for predicting no change", "least_change_taken_as_resolved": "0.95 eV"}}}, "warnings": ["HfZrO₄ is a small ordered cell, which stands for a crystal whose mixed atoms are usually disordered. Its gap and band edges may differ from a random one's by a few tenths of an eV.", "Nothing tests how far the two crystals would react in time, or whether this interface could be grown. Other faces, endings or oxygen contents can give very different values."], "caution": "Some of these results are doubtful; see the notes after them.", "substrate": {"formula": "HfZrO4", "space_group": "P-1", "lattice_lengths_A": [5.118, 5.194, 5.295], "face": "(001)", "cells_in_the_ending": 1, "outer_planes_before_relaxing": "O, ZrO at 0.8 Å, HfO at 1.6 Å, O₂ at 2.5 Å (the cut goes through a plane of O₂, and leaves it partly filled, with O)", "on_the_relaxed_bare_face": "each element's outermost atom lies at a depth of 0.0 Å for O, 0.9 Å for Zr and 1.2 Å for Hf", "hse06_gap_eV": 5.37, "r2scan_rvv10_gap_without_spin_orbit_coupling_eV": 4.29, "spin_orbit_coupling_included": true, "bare_ionisation_energy_eV": 8.3, "bare_electron_affinity_eV": 2.93}, "film": {"formula": "YCuO2", "space_group": "P6_3/mmc", "lattice_lengths_A": [3.519, 3.519, 11.347], "face": "(10-10)", "cells_in_the_ending": 1, "outer_planes_before_relaxing": "CuO₂, Y₂ at 1.0 Å, CuO₂ at 2.0 Å", "on_the_relaxed_bare_face": "each element's outermost atom lies at a depth of 0.0 Å for O, 0.0 Å for Cu and 0.9 Å for Y", "note": "The lattice lengths are the unstrained crystal's, and the bare levels the strained film's.", "hse06_gap_eV": 3.93, "r2scan_rvv10_gap_without_spin_orbit_coupling_eV": 2.94, "spin_orbit_coupling_included": true, "bare_ionisation_energy_eV": 5.93, "bare_electron_affinity_eV": 2.0}, "fit": "2 cells of YCuO₂(10-10) on 3 of HfZrO₄(001), with [1-210] along [1-10], in 79.7 Å² and 240 atoms; the film is strained by +3.6% and −3.6% in the plane and +0.5% along its normal", "values": {"valence_offset_eV": 1.22, "conduction_offset_eV": -0.22, "work_of_separation_J_per_m2": 1.93, "shortest_distance_across_A": 1.85, "interface_dipole_eV": -1.15, "alignment": "straddling (type I), with the lower conduction edge in YCuO₂ and the higher valence edge in YCuO₂"}, "standard_errors": {}, "definitions": {"valence_offset_eV": "The film's valence edge less the substrate's.", "conduction_offset_eV": "The film's conduction edge less the substrate's.", "work_of_separation_J_per_m2": "The energy to part the interface into two relaxed slabs, with the film still strained.", "shortest_distance_across_A": "The shortest distance between an atom of the substrate and one of the film.", "interface_dipole_eV": "How far joining raises the film's levels against the substrate's, from where a common vacuum level puts them."}, "search": ["the learned potential PET-MAD, with D3's dispersion, relaxed 32 placings of 2 pairs of endings, and has a work of separation of 1.96 J/m² for this one", "HfZrO₄ ends, before relaxing and in one cell of its face, in O, ZrO at 0.8 Å, HfO at 1.6 Å, O₂ at 2.5 Å (the cut goes through a plane of O₂, and leaves it partly filled, with O)", "YCuO₂ ends, before relaxing and in one cell of its face, in CuO₂, Y₂ at 1.0 Å, CuO₂ at 2.0 Å", "HfZrO₄'s indices are on its ordered cell's axes, and its (001) is the (001) face of its parent baddeleyite"], "other_endings": ["in the same DFT with HfZrO₄ ending in O, HfO at 0.8 Å, ZrO at 1.5 Å, O₂ at 2.5 Å (the cut goes through a plane of O₂, and leaves it partly filled, with O), which ranks 0.16 J/m² behind: valence offset +1.17 eV, conduction offset −0.27 eV, dipole −1.26 eV and work of separation 1.82 J/m², with a bare ionisation energy of 8.36 eV for HfZrO₄ and O–Hf nearest across (its joined cell's furthest atom, of O, moved 0.88 Å)"], "bonding": "shortest distance across 1.85 Å (Cu–O, the film's atom first); contacts within 1.17 times their covalent radii and 0.7 Å of both atoms' shortest: Cu–O 1.3 per nm² at 1.85 Å, O–Zr 3.8 per nm² at 2.07–2.17 Å, Y–O 6.3 per nm² at 2.17–2.85 Å, O–Hf 2.5 per nm² at 2.19–2.21 Å, Cu–Zr 1.3 per nm² at 2.84 Å", "structure": {"cell_A": [[-5.106, 5.194, 0.0], [-10.249, -5.194, 0.0], [0.0, 0.0, 51.84]], "symbols": "O O Zr Hf O O O O Hf Zr O O O O Zr Hf O O O O Hf Zr O O O O Zr Hf O O O O Hf Zr O O O O Zr Hf O O O O Hf Zr O O O O Zr Hf O O O O Hf Zr O O O O Zr Hf O O O O Hf Zr O O O O Zr Hf O O O O Hf Zr O O O O Zr Hf O O O O Hf Zr O O O O Zr Hf O O O O Hf Zr O O O O Zr Hf O O O O Hf Zr O O O O Zr Hf O O O O Hf Zr O O O O Zr Hf O O O O Hf Zr O O Cu O O Y Y Cu O O Cu O O Y Y Cu O O Cu O O Y Y Cu O O Cu O O Y Y Cu O O Cu O O Y Y Cu O O Cu O O Y Y Cu O O Cu O O Y Y Cu O O Cu O O Y Y Cu O O Cu O O Y Y Cu O O Cu O O Y Y Cu O O Cu O O Y Y Cu O O Cu O O Y Y Cu O O", "substrate_atoms": 144, "positions_from_the_learned_potential_A": [[-7.43, 3.72, 6.69], [-5.13, 1.07, 7.03], [-3.56, -0.18, 7.59], [-6.3, 2.48, 7.87], [-4.77, -1.52, 8.35], [-7.87, 1.36, 8.76], [-2.38, -1.19, 9.26], [-5.55, 1.72, 9.8], [-8.97, 2.86, 10.17], [-6.73, 0.26, 10.55], [-5.06, -0.89, 10.92], [-8.32, 1.36, 11.51], [-2.74, -1.33, 11.82], [-6.02, 0.89, 12.51], [-4.29, -0.19, 12.78], [-7.19, 2.41, 13.21], [-5.46, 3.48, 13.49], [-8.75, 1.3, 14.19], [-3.15, -1.25, 14.41], [-6.43, 1.76, 15.11], [-4.72, -2.37, 15.39], [-7.61, 0.24, 15.82], [-5.87, 4.34, 16.09], [-9.19, 1.37, 16.81], [-3.58, -1.33, 17.02], [-6.88, 0.88, 17.73], [-5.14, 4.99, 18.01], [-8.05, 2.4, 18.44], [-6.32, 3.47, 18.71], [-9.62, 1.28, 19.42], [-4.01, -1.26, 19.63], [-7.29, 1.75, 20.34], [-5.57, 2.82, 20.61], [-8.47, 0.23, 21.04], [-6.73, 4.33, 21.32], [-10.04, 1.35, 22.01], [-4.44, -1.34, 22.25], [-7.68, 0.94, 22.89], [-0.91, -0.21, 23.27], [-8.91, 2.36, 23.62], [-7.26, 3.54, 24.05], [-5.33, 1.23, 24.61], [-4.83, -1.3, 24.86], [-8.05, 1.53, 25.5], [-6.5, 2.76, 25.89], [-9.33, 0.24, 26.32], [-2.63, -1.26, 26.99], [-5.46, 1.53, 27.2], [-12.56, -1.47, 6.69], [-10.26, -4.12, 7.03], [-13.8, -0.18, 7.59], [-11.43, -2.71, 7.87], [-4.76, 3.68, 8.35], [-2.76, 1.36, 8.76], [-12.62, -1.19, 9.26], [-10.68, -3.47, 9.8], [-3.85, 2.86, 10.17], [-1.61, 0.26, 10.55], [-5.05, 4.31, 10.92], [-3.2, 1.36, 11.51], [-12.97, -1.33, 11.82], [-0.9, 0.89, 12.51], [-14.53, -0.19, 12.78], [-12.32, -2.78, 13.21], [-10.59, -1.71, 13.49], [-3.63, 1.3, 14.19], [-13.39, -1.25, 14.41], [-11.56, -3.44, 15.11], [-4.7, 2.83, 15.39], [-2.49, 0.24, 15.82], [-11.0, -0.85, 16.09], [-4.07, 1.37, 16.81], [-13.81, -1.33, 17.02], [-1.76, 0.88, 17.73], [-10.27, -0.21, 18.01], [-2.93, 2.4, 18.44], [-11.45, -1.72, 18.71], [-4.5, 1.28, 19.42], [-4.0, 3.93, 19.63], [-2.18, 1.75, 20.34], [-10.7, -2.38, 20.61], [-3.36, 0.23, 21.04], [-11.87, -0.86, 21.32], [-4.91, 1.36, 22.02], [-4.43, 3.86, 22.32], [-2.58, 0.94, 22.91], [-11.17, -0.23, 23.29], [-3.79, 2.37, 23.7], [-12.4, -1.64, 24.12], [-10.4, -3.9, 24.55], [-4.94, 3.88, 25.0], [-2.92, 1.49, 25.49], [-11.6, -2.5, 25.99], [-4.18, 0.11, 26.23], [-13.12, -1.33, 26.79], [-10.95, -4.26, 26.96], [-7.44, -1.47, 6.69], [-10.25, 1.07, 7.03], [-8.68, -0.18, 7.59], [-6.31, -2.71, 7.87], [-9.89, -1.52, 8.35], [-7.89, -3.84, 8.76], [-7.5, -1.19, 9.26], [-10.67, 1.72, 9.8], [-8.98, -2.34, 10.17], [-11.85, 0.26, 10.55], [-10.18, -0.89, 10.92], [-8.33, -3.83, 11.51], [-7.86, -1.33, 11.82], [-11.14, 0.89, 12.51], [-9.41, -0.19, 12.78], [-7.2, -2.78, 13.21], [-5.47, -1.71, 13.49], [-8.77, -3.9, 14.19], [-8.27, -1.25, 14.41], [-11.55, 1.76, 15.11], [-9.83, -2.37, 15.39], [-12.73, 0.24, 15.82], [-5.88, -0.85, 16.09], [-9.2, -3.83, 16.81], [-8.69, -1.33, 17.02], [-12.0, 0.88, 17.73], [-5.15, -0.21, 18.01], [-8.06, -2.79, 18.44], [-6.34, -1.72, 18.71], [-9.63, -3.91, 19.42], [-9.13, -1.26, 19.63], [-7.31, -3.45, 20.34], [-5.58, -2.38, 20.61], [-13.59, 0.23, 21.04], [-6.75, -0.86, 21.32], [-10.04, -3.83, 22.0], [-9.57, -1.31, 22.32], [-12.81, 0.94, 22.91], [-6.02, -0.21, 23.23], [-8.89, -2.79, 23.66], [-7.24, -1.59, 24.06], [-10.42, 1.28, 24.58], [-10.06, -1.31, 25.08], [-8.0, -3.57, 25.46], [-6.36, -2.36, 25.91], [-14.3, 0.23, 26.19], [-7.74, -1.11, 26.86], [-10.76, 1.41, 27.15], [-4.6, 2.15, 45.14], [-5.85, 0.87, 45.15], [-13.59, -1.77, 45.15], [-5.12, -0.96, 44.2], [-11.76, -2.53, 44.2], [-8.44, -1.74, 43.13], [-7.21, -0.46, 43.22], [-9.68, -3.03, 43.22], [-3.32, 0.85, 42.14], [-4.57, -0.42, 42.15], [-12.32, -3.07, 42.15], [-6.55, 0.18, 41.16], [-12.88, -1.07, 41.16], [-9.72, -0.44, 40.14], [-8.48, 0.84, 40.15], [-10.96, -1.73, 40.15], [-4.59, 2.15, 39.11], [-5.83, 0.87, 39.1], [-13.6, -1.76, 39.1], [-5.24, -1.09, 38.09], [-11.64, -2.39, 38.09], [-8.44, -1.74, 37.08], [-7.2, -0.46, 37.08], [-9.68, -3.03, 37.08], [-3.32, 0.86, 36.05], [-4.56, -0.43, 36.04], [-12.33, -3.06, 36.04], [-6.52, 0.21, 35.03], [-12.92, -1.09, 35.03], [-9.72, -0.44, 34.02], [-8.48, 0.84, 34.02], [-10.96, -1.73, 34.02], [-4.63, 2.12, 32.95], [-5.88, 0.85, 32.94], [-3.38, 3.4, 33.01], [-5.27, -1.12, 31.92], [-11.68, -2.41, 32.02], [-8.49, -1.77, 30.87], [-7.22, -0.52, 30.86], [-9.74, -3.06, 30.99], [-3.44, 0.91, 30.04], [-4.6, -0.43, 29.91], [-2.21, 2.2, 29.98], [-6.53, 0.21, 28.74], [-12.79, -0.98, 28.96], [-9.72, -0.66, 28.92], [-8.63, 0.75, 28.31], [-10.85, -1.82, 27.97], [-2.05, -0.44, 45.14], [-8.41, 3.47, 45.15], [-11.03, -4.36, 45.15], [-7.67, 1.64, 44.2], [-14.32, 0.07, 44.2], [-11.0, 0.85, 43.13], [-9.76, 2.13, 43.22], [-12.23, -0.44, 43.22], [-5.87, 3.45, 42.14], [-7.12, 2.18, 42.15], [-14.87, -0.47, 42.15], [-9.1, 2.78, 41.16], [-10.33, -3.67, 41.16], [-7.17, -3.04, 40.14], [-5.93, -1.76, 40.15], [-13.51, 0.86, 40.15], [-2.04, -0.44, 39.11], [-8.39, 3.46, 39.1], [-11.05, -4.35, 39.1], [-7.79, 1.5, 38.09], [-14.19, 0.2, 38.09], [-11.0, 0.85, 37.08], [-9.76, 2.14, 37.08], [-12.23, -0.43, 37.08], [-5.87, 3.45, 36.05], [-7.11, 2.17, 36.04], [-14.88, -0.46, 36.04], [-9.07, 2.8, 35.03], [-10.36, -3.69, 35.03], [-7.17, -3.04, 34.02], [-5.93, -1.76, 34.02], [-13.51, 0.86, 34.02], [-2.07, -0.48, 32.97], [-8.42, 3.44, 32.94], [-0.82, 0.8, 33.0], [-7.82, 1.48, 31.89], [-14.2, 0.18, 32.01], [-10.93, 0.83, 30.94], [-9.75, 2.16, 30.84], [-12.2, -0.41, 31.06], [-5.81, 3.35, 30.08], [-7.11, 2.16, 29.88], [-4.57, 4.61, 30.01], [-9.01, 2.86, 28.77], [-10.6, -3.91, 29.08], [-8.19, -2.5, 27.99], [-5.29, -1.18, 27.42], [-8.57, -4.29, 28.17]], "relaxed_positions_A": [[-7.43, 3.72, 6.69], [-5.13, 1.07, 7.03], [-3.56, -0.18, 7.59], [-6.3, 2.48, 7.87], [-4.77, -1.52, 8.35], [-7.87, 1.36, 8.76], [-2.38, -1.19, 9.26], [-5.55, 1.72, 9.8], [-8.97, 2.86, 10.17], [-6.73, 0.26, 10.55], [-5.06, -0.89, 10.92], [-8.32, 1.36, 11.51], [-2.74, -1.33, 11.82], [-6.02, 0.89, 12.51], [-4.29, -0.19, 12.78], [-7.19, 2.41, 13.21], [-5.46, 3.48, 13.49], [-8.75, 1.3, 14.19], [-3.15, -1.25, 14.41], [-6.43, 1.76, 15.11], [-4.72, -2.37, 15.39], [-7.61, 0.24, 15.82], [-5.87, 4.34, 16.09], [-9.19, 1.37, 16.81], [-3.58, -1.33, 17.02], [-6.88, 0.88, 17.73], [-5.14, 4.99, 18.01], [-8.05, 2.4, 18.44], [-6.32, 3.47, 18.71], [-9.62, 1.28, 19.42], [-4.01, -1.26, 19.63], [-7.29, 1.75, 20.34], [-5.57, 2.82, 20.61], [-8.47, 0.23, 21.04], [-6.73, 4.33, 21.32], [-10.04, 1.35, 22.01], [-4.44, -1.34, 22.25], [-7.69, 0.94, 22.89], [-0.91, -0.2, 23.27], [-8.91, 2.35, 23.62], [-7.26, 3.54, 24.04], [-5.33, 1.23, 24.61], [-4.83, -1.3, 24.85], [-8.06, 1.53, 25.49], [-6.51, 2.75, 25.88], [-9.34, 0.23, 26.34], [-2.63, -1.26, 26.97], [-5.48, 1.52, 27.18], [-12.56, -1.47, 6.69], [-10.26, -4.12, 7.03], [-13.8, -0.18, 7.59], [-11.43, -2.71, 7.87], [-4.76, 3.68, 8.35], [-2.76, 1.36, 8.76], [-12.62, -1.19, 9.26], [-10.68, -3.47, 9.8], [-3.85, 2.86, 10.17], [-1.61, 0.26, 10.55], [-5.05, 4.31, 10.92], [-3.2, 1.36, 11.51], [-12.97, -1.33, 11.82], [-0.9, 0.89, 12.51], [-14.53, -0.19, 12.78], [-12.32, -2.78, 13.21], [-10.59, -1.71, 13.49], [-3.63, 1.3, 14.19], [-13.39, -1.25, 14.41], [-11.56, -3.44, 15.11], [-4.7, 2.83, 15.39], [-2.49, 0.24, 15.82], [-11.0, -0.85, 16.09], [-4.07, 1.37, 16.81], [-13.81, -1.33, 17.02], [-1.76, 0.88, 17.73], [-10.27, -0.21, 18.01], [-2.93, 2.4, 18.44], [-11.45, -1.72, 18.71], [-4.5, 1.28, 19.42], [-4.0, 3.93, 19.63], [-2.18, 1.75, 20.34], [-10.7, -2.38, 20.61], [-3.36, 0.23, 21.04], [-11.87, -0.86, 21.32], [-4.92, 1.36, 22.02], [-4.43, 3.86, 22.31], [-2.58, 0.94, 22.91], [-11.17, -0.23, 23.29], [-3.79, 2.37, 23.7], [-12.4, -1.64, 24.11], [-10.4, -3.9, 24.55], [-4.95, 3.88, 24.99], [-2.92, 1.49, 25.5], [-11.6, -2.49, 25.99], [-4.19, 0.11, 26.23], [-13.12, -1.32, 26.79], [-10.96, -4.25, 26.97], [-7.44, -1.47, 6.69], [-10.25, 1.07, 7.03], [-8.68, -0.18, 7.59], [-6.31, -2.71, 7.87], [-9.89, -1.52, 8.35], [-7.89, -3.84, 8.76], [-7.5, -1.19, 9.26], [-10.67, 1.72, 9.8], [-8.98, -2.34, 10.17], [-11.85, 0.26, 10.55], [-10.18, -0.89, 10.92], [-8.33, -3.83, 11.51], [-7.86, -1.33, 11.82], [-11.14, 0.89, 12.51], [-9.41, -0.19, 12.78], [-7.2, -2.78, 13.21], [-5.47, -1.71, 13.49], [-8.77, -3.9, 14.19], [-8.27, -1.25, 14.41], [-11.55, 1.76, 15.11], [-9.83, -2.37, 15.39], [-12.73, 0.24, 15.82], [-5.88, -0.85, 16.09], [-9.2, -3.83, 16.81], [-8.69, -1.33, 17.02], [-12.0, 0.88, 17.73], [-5.15, -0.21, 18.01], [-8.06, -2.79, 18.44], [-6.34, -1.72, 18.71], [-9.63, -3.91, 19.42], [-9.13, -1.26, 19.63], [-7.31, -3.45, 20.34], [-5.58, -2.38, 20.61], [-13.59, 0.23, 21.04], [-6.75, -0.86, 21.32], [-10.04, -3.83, 22.0], [-9.57, -1.31, 22.31], [-12.82, 0.93, 22.91], [-6.02, -0.21, 23.22], [-8.89, -2.79, 23.66], [-7.24, -1.61, 24.05], [-10.43, 1.27, 24.58], [-10.06, -1.32, 25.06], [-8.01, -3.56, 25.46], [-6.36, -2.37, 25.92], [-14.31, 0.25, 26.19], [-7.74, -1.11, 26.84], [-10.79, 1.38, 27.15], [-4.58, 2.16, 45.14], [-5.84, 0.89, 45.14], [-13.57, -1.76, 45.15], [-5.1, -0.95, 44.2], [-11.75, -2.52, 44.2], [-8.43, -1.73, 43.13], [-7.19, -0.45, 43.21], [-9.66, -3.02, 43.22], [-3.3, 0.87, 42.14], [-4.55, -0.41, 42.14], [-12.3, -3.06, 42.14], [-6.53, 0.2, 41.15], [-12.87, -1.06, 41.15], [-9.7, -0.43, 40.14], [-8.46, 0.85, 40.14], [-10.94, -1.72, 40.14], [-4.58, 2.17, 39.11], [-5.82, 0.88, 39.1], [-13.58, -1.74, 39.1], [-5.22, -1.08, 38.09], [-11.62, -2.38, 38.09], [-8.42, -1.73, 37.08], [-7.19, -0.44, 37.08], [-9.66, -3.02, 37.08], [-3.3, 0.87, 36.04], [-4.54, -0.42, 36.04], [-12.31, -3.04, 36.04], [-6.5, 0.22, 35.03], [-12.9, -1.08, 35.03], [-9.7, -0.43, 34.01], [-8.46, 0.85, 34.02], [-10.94, -1.72, 34.02], [-4.62, 2.14, 32.94], [-5.86, 0.86, 32.92], [-3.37, 3.41, 33.01], [-5.25, -1.1, 31.92], [-11.67, -2.4, 32.02], [-8.48, -1.77, 30.82], [-7.21, -0.52, 30.86], [-9.72, -3.05, 31.0], [-3.43, 0.93, 30.0], [-4.58, -0.42, 29.9], [-2.2, 2.23, 29.97], [-6.54, 0.2, 28.74], [-12.77, -0.94, 28.94], [-9.72, -0.63, 29.01], [-8.62, 0.76, 28.28], [-10.82, -1.77, 27.93], [-2.03, -0.43, 45.14], [-8.39, 3.48, 45.14], [-11.02, -4.35, 45.15], [-7.66, 1.65, 44.2], [-14.3, 0.08, 44.2], [-10.98, 0.86, 43.13], [-9.75, 2.15, 43.21], [-12.21, -0.42, 43.22], [-5.85, 3.46, 42.14], [-7.1, 2.19, 42.14], [-14.85, -0.46, 42.14], [-9.09, 2.79, 41.15], [-10.31, -3.66, 41.15], [-7.15, -3.03, 40.14], [-5.91, -1.74, 40.14], [-13.49, 0.88, 40.14], [-2.02, -0.43, 39.11], [-8.37, 3.48, 39.1], [-11.03, -4.34, 39.1], [-7.78, 1.52, 38.09], [-14.18, 0.22, 38.09], [-10.98, 0.87, 37.08], [-9.74, 2.15, 37.08], [-12.21, -0.42, 37.08], [-5.85, 3.46, 36.04], [-7.09, 2.18, 36.04], [-14.86, -0.45, 36.04], [-9.05, 2.82, 35.03], [-10.35, -3.68, 35.03], [-7.15, -3.03, 34.01], [-5.91, -1.74, 34.02], [-13.49, 0.88, 34.02], [-2.05, -0.47, 32.96], [-8.4, 3.44, 32.93], [-0.81, 0.82, 33.0], [-7.8, 1.48, 31.89], [-14.2, 0.18, 32.01], [-10.88, 0.82, 30.91], [-9.73, 2.17, 30.84], [-12.18, -0.38, 31.07], [-5.79, 3.35, 30.05], [-7.08, 2.16, 29.87], [-4.56, 4.62, 30.0], [-8.99, 2.87, 28.77], [-10.6, -3.89, 29.07], [-8.21, -2.47, 28.01], [-5.28, -1.19, 27.41], [-8.58, -4.27, 28.15]], "largest_force_eV_per_A": 0.058}, "notes_on_the_results": {"warnings": ["HfZrO₄'s bare levels, and so the dipole, are those of its partly filled plane, and may be far from a real surface's. So may the line-up, where the crystals hardly bond.", "The joined cell has rearranged, moving an atom of Cu in YCuO₂ by 1.2 Å, and another search could end elsewhere.", "The crystals have begun to react or mix, and the values include that. These atoms have lost at least half of their shortest bonds to their own crystal, and are bonded to the other: 1 Cu of YCuO₂ (from O to O) and 1 O of YCuO₂ (from Cu to Zr)."]}, "run_times": ["structure search with the learned potential PET-MAD and D3 (240 atoms): 630 s on 16 vCPUs (AMD EPYC).", "r²SCAN+rVV10 potentials and edges of a bulk crystal in our DFT code, 2 runs (8 to 12 atoms): 6 s each on 16 vCPUs (AMD EPYC).", "HSE06 band edges of a bulk crystal in our DFT code, 2 runs (8 to 12 atoms): 9 to 12 s each on 16 vCPUs (AMD EPYC).", "r²SCAN+rVV10 relaxation of a slab in our DFT code, 5 runs (96 to 240 atoms): 108 to 939 s each on 16 vCPUs (Intel Xeon).", "r²SCAN+rVV10 single point of a slab in our DFT code, 5 runs (96 to 240 atoms): 71 to 1,097 s each on 16 vCPUs (Intel Xeon)."]}